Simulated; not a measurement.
{"series": "Adsorption of the compounds MH4 on Si(100)-(2×1), with one OH and one H on each dimer, and every OH on the same side of the row, beyond DFT", "what_changes": "the central atom M", "about": "These values are gathered from the members' own records, and the series may have further members that aren't given here. A pair of members is compared in the methods that have both. The methods disagree on it if two put it in opposite orders, each by more than any stated margin, and it's otherwise too close to tell if one is within that margin. Signs are counted likewise. A percentage is null where the mean size is within the margin. Agreement between methods doesn't show that they're right.", "quantities": [{"quantity": "adsorption energy, in eV", "methods_and_checks": ["Plane-wave PAW DFT, with one adsorbate in a periodic slab's cell. A learned potential proposed the poses, r²SCAN+rVV10 relaxed the best, and the other functionals took its lowest structure, which they relaxed again on metals and left as it was elsewhere, so another form may be lower in them. Each value is for the lowest structure found in which the adsorbate stays whole, counted from the clean slab and the free adsorbate, and is negative for binding. A member that reacted in every start, or in effect in its lowest structure, is missing. Reactions weren't searched for and no barrier was calculated, so a member with no remark on a lower product may be only metastable too. Members can also differ in their cell, as each one's coverage shows, and unlike surfaces in their slab's thickness and in how fully they're ended. The methods beyond DFT are single points on r²SCAN+rVV10's structures. The RPA takes the whole slab and PBEsol's orbitals, and rSE adds renormalised single excitations. A CCSD(T)-corrected value is RPA+rSE's on the slab, or failing that r²SCAN+rVV10's, plus CCSD(T)'s difference from it on a capped cluster."], "members": [{"member": "CH4", "note": "0.8 per nm²; no bond to the surface; counted from a metastable form of the clean slab; in r²SCAN+rVV10 its class is unchecked against measurements; in CCSD(T) its class is unchecked against measurements", "CCSD(T)-corrected": -0.12, "RPA+rSE": -0.13, "RPA": -0.09, "r²SCAN+rVV10": -0.14, "rev-vdW-DF2": -0.12, "RPBE-D3": -0.14, "HSE06-D3": -0.15, "ωB97M-V": -0.15}, {"member": "SiH4", "note": "0.8 per nm²; no bond to the surface; counted from a metastable form of the clean slab; in r²SCAN+rVV10 its class is unchecked against measurements; in CCSD(T) its class is unchecked against measurements", "CCSD(T)-corrected": -0.25, "RPA+rSE": -0.28, "RPA": -0.18, "r²SCAN+rVV10": -0.26, "rev-vdW-DF2": -0.25, "RPBE-D3": -0.22, "HSE06-D3": -0.33, "ωB97M-V": -0.32}], "agreement": {"margin": 0.05, "all methods": {"on_each_member's_sign": {"agree": 2, "disagree": 0}, "on_each_pair's_order": {"agree": 1, "disagree": 0}}, "RPA+rSE against CCSD(T)-corrected": {"on_each_member's_sign": {"agree": 2, "disagree": 0}, "on_each_pair's_order": {"agree": 1, "disagree": 0}, "mean_difference": -0.02, "mean_absolute_difference_as_percent_of_the_mean_size": 10.8, "mean_absolute_difference_in_changes_between_members_as_percent_of_their_mean_size": 15.4}, "RPA against CCSD(T)-corrected": {"on_each_member's_sign": {"agree": 2, "disagree": 0}, "on_each_pair's_order": {"agree": 1, "disagree": 0}, "mean_difference": 0.05, "mean_absolute_difference_as_percent_of_the_mean_size": 27.0, "mean_absolute_difference_in_changes_between_members_as_percent_of_their_mean_size": 30.8}, "r²SCAN+rVV10 against CCSD(T)-corrected": {"on_each_member's_sign": {"agree": 2, "disagree": 0}, "on_each_pair's_order": {"agree": 1, "disagree": 0}, "mean_difference": -0.015, "mean_absolute_difference_as_percent_of_the_mean_size": 8.1, "mean_absolute_difference_in_changes_between_members_as_percent_of_their_mean_size": 7.7}, "rev-vdW-DF2 against CCSD(T)-corrected": {"on_each_member's_sign": {"agree": 2, "disagree": 0}, "on_each_pair's_order": {"agree": 1, "disagree": 0}, "mean_difference": 0.0, "mean_absolute_difference_as_percent_of_the_mean_size": 0.0, "mean_absolute_difference_in_changes_between_members_as_percent_of_their_mean_size": 0.0}, "RPBE-D3 against CCSD(T)-corrected": {"on_each_member's_sign": {"agree": 2, "disagree": 0}, "on_each_pair's_order": {"agree": 1, "disagree": 0}, "mean_difference": 0.005, "mean_absolute_difference_as_percent_of_the_mean_size": 13.5, "mean_absolute_difference_in_changes_between_members_as_percent_of_their_mean_size": 38.5}, "HSE06-D3 against CCSD(T)-corrected": {"on_each_member's_sign": {"agree": 2, "disagree": 0}, "on_each_pair's_order": {"agree": 1, "disagree": 0}, "mean_difference": -0.055, "mean_absolute_difference_as_percent_of_the_mean_size": 29.7, "mean_absolute_difference_in_changes_between_members_as_percent_of_their_mean_size": 38.5}, "ωB97M-V against CCSD(T)-corrected": {"on_each_member's_sign": {"agree": 2, "disagree": 0}, "on_each_pair's_order": {"agree": 1, "disagree": 0}, "mean_difference": -0.05, "mean_absolute_difference_as_percent_of_the_mean_size": 27.0, "mean_absolute_difference_in_changes_between_members_as_percent_of_their_mean_size": 30.8}}}]}